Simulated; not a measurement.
{"subject": "Diffusion of F along the Σ3 (112)[1-10] symmetric tilt boundary of Ir (fcc)", "series": ["Solutes and the host's own atoms diffusing along the Σ3 (112)[1-10] symmetric tilt boundary of Ir (fcc), in which the moving element changes", "Diffusion of F along grain boundaries of Ir (fcc), in which the boundary changes", "Diffusion of F along the Σ3 (112)[1-10] symmetric tilt boundary of metals, in which the host changes"], "method": "Plane-wave PAW r²SCAN, at a cutoff of 570 eV, with no spin–orbit coupling, zero-point energy, tunnelling or entropy. The periodic cell has 128 sites and one defect, 8.6 Å from its images. Its size is fixed, as are the atoms at its second boundary, 12.8 Å away. The perfect crystal's cell has 108 sites, and meshes that are about as dense. A learned potential proposed the defect's forms and the hops between them, some of several atoms at once, within about 4.5 Å of the boundary. An optimiser of ours then relaxed on r²SCAN's forces the forms that might be lowest, and the forms and saddles of the lowest routes, aiming at 0.03 eV/Å, on 5 k-points and with a Gaussian smearing of 0.25 eV. Those runs had no spin. It passed by those of the host's hops that the potential, corrected by the case's DFT results, put about 0.3 eV or more under their route's top. Hops in which atoms pass from site to site in a ring round the cell were left out. Each relaxed hop was traced from end to end, in steps that move no atom by more than about 1 Å, so a short one may have no points but its ends and its top. No frequencies were calculated. Each energy is a single point on 31 k-points, with a search for lower electronic states, extrapolated from a smearing of 0.15 eV. There the program solves a few k-points and interpolates to the rest, and the search's trials take a coarser mesh. The other methods are such single points on r²SCAN's deciding structures, on 31 k-points, scaled to their own volume of Ir: PBEsol (510 eV, lengths × 0.9959) and RPBE (510 eV, lengths × 1.011). Lengths, charges and moments are r²SCAN's. A route is a chain of hops that carries F on without end, at least partly along the named direction, and its migration barrier is its highest point over that defect's lowest form. A guest and its vacancy or extra atom travel together, within about half the cell's width, so routes on which they part are left out. Each activation energy counts from the lowest state in its own cell, so where the boundary binds the mover it can have a higher one than the crystal and still carry more. An activation energy adds the cost of forming that defect from the lowest state of F in the same cell, with the host's atoms taken from or given to the perfect crystal.", "known_errors": "In random cases without a gap, a second search, twice as hard and on another potential, changed the easiest direction's value by 0.03 eV on average (2% of the mean value), and by over 0.1 eV in 4 of 32, and the other direction's by 0.02 eV on average (1% of the mean value), and by over 0.1 eV in 3 of 32. In tests, mostly of metals' grain boundaries, a new search in a cell of about twice the area changed the easiest direction's value by 0.15 eV on average (8% of the mean value), and by over 0.1 eV in 7 of 12, and the other direction's by 0.13 eV on average (6% of the mean value), and by over 0.1 eV in 3 of 11. One ordered boundary or interface at 0 K isn't a real one, which is more disordered and has many routes.", "lab_check": "This sort missed its lab check, of activation energies in metals. Differences between guests in one metal were off by 0.41 eV, or 148% of their measured size. Differences between metals' self-diffusion were off by 0.50 eV, or 54% of their measured size. Most guests' measurements are of the triple product, which includes segregation, and were compared with the route's top over the guest in the perfect crystal. The median of three of our higher-energy boundaries stood for a polycrystal. Each was taken in its easiest direction, though a real polycrystal needs the harder ones too.", "clean_boundary": {"method": "r²SCAN", "crystal": "fcc", "sigma": 3, "disorientation_deg": 60.0, "energy_J_m2": 0.97, "excess_volume_A": 0.23, "work_of_separation_J_m2": 4.98, "roomiest_hole_radius_A": 2.07, "roomiest_hole_radius_in_the_bulk_A": 1.92, "repeat_in_coincidence_cells": 1, "found_by": "A search of 2,336 trials on interatomic potentials, ranked by the learned PET-MAD, varied the grains' slide, the boundary's number of atoms and its repeat, at the crystal's composition. r²SCAN relaxed the lowest candidates, and this is the lowest of those that ended soundly, or the simplest that ties with it."}, "in_the_perfect_crystal": [{"defect": "F on a site", "searched": {"PET-MAD": {"starts": 5, "forms": 2}, "r²SCAN": {"forms": 1}}, "forms": [{"form": "A", "F": {"neighbours_A": {"Ir": [2.34, 2.34, 2.34]}, "next_atom_beyond_those_A": 2.79, "Voronoi_volume_A3": 14.2, "from_the_nearest_Ir_site_A": 0.56, "Bader_charge_e": -0.66}, "over_the_lowest_form_eV": {"r²SCAN": 0.0}}], "lowest_form_over_the_lowest_state_of_F_here_eV": {"r²SCAN": 0.0, "PBEsol": 0.0, "RPBE": 0.0}}, {"defect": "F in place of Ir, with one Ir vacancy", "searched": {"PET-MAD": {"starts": 24, "forms": 6, "paths": 113}, "r²SCAN": {"forms": 1, "paths": 1, "further_tops_looked_at": 3}}, "forms": [{"form": "A", "F": {"neighbours_A": {"Ir": [2.09, 2.09]}, "next_atom_beyond_those_A": 2.74, "Voronoi_volume_A3": 17.2, "from_the_nearest_Ir_site_A": 1.43, "Bader_charge_e": -0.64}, "emptiest_Ir_site_before_it_was_emptied": {"neighbours_A": {"Ir": [2.72, 2.72, 2.72, 2.72, 2.72, 2.72, 2.72, 2.72, 2.72, 2.72, 2.72, 2.72]}, "next_atom_beyond_those_A": 3.84, "Voronoi_volume_A3": 14.2}, "nearest_atom_to_that_site_now_A": 1.43, "F_to_that_A": 1.43, "over_the_lowest_form_eV": {"r²SCAN": 0.0}}], "lowest_form_over_the_lowest_state_of_F_here_eV": {"r²SCAN": 0.3, "PBEsol": 0.64, "RPBE": 0.31}, "main_hops": [{"hop": 1, "between_forms": ["A", "A"], "atoms_that_move_A": [["Ir", 2.79], ["F", 1.5]], "F_at_the_top": {"neighbours_A": {"Ir": [2.04]}, "next_atom_beyond_those_A": 2.57, "Voronoi_volume_A3": 13.5, "Bader_charge_e": -0.67}, "top_over_its_two_ends_eV": {"r²SCAN": [2.64, 2.64]}, "top_over_the_lowest_form_eV": {"r²SCAN": 2.64}}], "lowest_route_in_any_direction": {"hops_in_a_repeat": 4, "repeat_A": 2.72, "highest_hop": 1, "migration_barrier_eV": {"r²SCAN": 2.64, "PBEsol": 2.63, "RPBE": 2.5}}}, {"defect": "F as an interstitial", "searched": {"PET-MAD": {"starts": 23, "forms": 2, "paths": 10}, "r²SCAN": {"forms": 1, "paths": 2, "further_tops_looked_at": 2}}, "forms": [{"form": "A", "F": {"neighbours_A": {"Ir": [2.01, 2.01, 2.01, 2.01]}, "next_atom_beyond_those_A": 3.17, "Voronoi_volume_A3": 11.3, "Bader_charge_e": -0.66}, "over_the_lowest_form_eV": {"r²SCAN": 0.0}}], "lowest_form_over_the_lowest_state_of_F_here_eV": {"r²SCAN": 2.28, "PBEsol": 2.54, "RPBE": 2.42}, "main_hops": [{"hop": 1, "between_forms": ["A", "A"], "atoms_that_move_A": [["F", 1.92]], "F_at_the_top": {"neighbours_A": {"Ir": [1.98, 2.0, 2.21, 2.22, 2.44, 2.45]}, "next_atom_beyond_those_A": 2.9, "Voronoi_volume_A3": 10.4, "Bader_charge_e": -0.69}, "top_over_its_two_ends_eV": {"r²SCAN": [1.59, 1.59]}, "top_over_the_lowest_form_eV": {"r²SCAN": 1.59}}], "lowest_route_in_any_direction": {"hops_in_a_repeat": 2, "repeat_A": 2.72, "highest_hop": 1, "migration_barrier_eV": {"r²SCAN": 1.59, "PBEsol": 1.3, "RPBE": 1.27}}}], "at_the_boundary": [{"defect": "F on a site", "searched": {"PET-MAD": {"starts": 22, "forms": 6}, "r²SCAN": {"forms": 1}}, "forms": [{"form": "A", "F": {"height_A": 1.14, "neighbours_A": {"Ir": [2.1, 2.15]}, "next_atom_beyond_those_A": 2.86, "Voronoi_volume_A3": 15.7, "from_the_nearest_Ir_site_A": 0.9, "Bader_charge_e": -0.64}, "over_the_lowest_form_eV": {"r²SCAN": 0.0}}], "lowest_form_over_the_lowest_state_of_F_here_eV": {"r²SCAN": 0.0, "PBEsol": 0.0, "RPBE": 0.0}}, {"defect": "F in place of Ir, with one Ir vacancy", "searched": {"PET-MAD": {"starts": 148, "forms": 147, "paths": 1144}, "r²SCAN": {"forms": 15, "paths": 10, "further_tops_looked_at": 12}}, "forms": [{"form": "A", "F": {"height_A": 4.01, "neighbours_A": {"Ir": [2.09, 2.11]}, "next_atom_beyond_those_A": 2.55, "Voronoi_volume_A3": 17.1, "from_the_nearest_Ir_site_A": 1.42, "Bader_charge_e": -0.65}, "emptiest_Ir_site_before_it_was_emptied": {"height_A": 3.7, "neighbours_A": {"Ir": [2.69, 2.69, 2.69, 2.69, 2.7, 2.7, 2.7, 2.72, 2.72, 2.75, 2.75, 2.8]}, "next_atom_beyond_those_A": 3.77, "Voronoi_volume_A3": 14.2}, "nearest_atom_to_that_site_now_A": 1.42, "F_to_that_A": 1.42, "over_the_lowest_form_eV": {"r²SCAN": 0.0}}, {"form": "B", "F": {"height_A": 1.61, "neighbours_A": {"Ir": [2.1, 2.1]}, "next_atom_beyond_those_A": 3.07, "Voronoi_volume_A3": 18.7, "from_the_nearest_Ir_site_A": 1.35, "Bader_charge_e": -0.63}, "emptiest_Ir_site_before_it_was_emptied": {"height_A": 0.54, "neighbours_A": {"Ir": [2.62, 2.62, 2.67, 2.67, 2.69, 2.69, 2.69, 2.72, 2.72, 2.77]}, "next_atom_beyond_those_A": 3.5, "Voronoi_volume_A3": 15.2}, "nearest_atom_to_that_site_now_A": 1.44, "F_to_that_A": 1.44, "over_the_lowest_form_eV": {"r²SCAN": 0.0}}, {"form": "C", "F": {"height_A": 0.5, "neighbours_A": {"Ir": [2.14, 2.28, 2.36]}, "next_atom_beyond_those_A": 3.11, "Voronoi_volume_A3": 18.4, "from_the_nearest_Ir_site_A": 1.36, "Bader_charge_e": -0.67}, "emptiest_Ir_site_before_it_was_emptied": {"height_A": 0.54, "neighbours_A": {"Ir": [2.62, 2.62, 2.67, 2.67, 2.69, 2.69, 2.69, 2.72, 2.72, 2.77]}, "next_atom_beyond_those_A": 3.5, "Voronoi_volume_A3": 15.2}, "nearest_atom_to_that_site_now_A": 1.36, "F_to_that_A": 1.36, "over_the_lowest_form_eV": {"r²SCAN": 0.05}}, {"form": "D", "F": {"height_A": 0.37, "neighbours_A": {"Ir": [2.1, 2.29]}, "next_atom_beyond_those_A": 2.62, "Voronoi_volume_A3": 18.4, "from_the_nearest_Ir_site_A": 1.26, "Bader_charge_e": -0.66}, "emptiest_Ir_site_before_it_was_emptied": {"height_A": 1.37, "neighbours_A": {"Ir": [2.62, 2.62, 2.67, 2.69, 2.69, 2.69, 2.69, 2.69, 2.69, 2.72, 2.72]}, "next_atom_beyond_those_A": 3.75, "Voronoi_volume_A3": 14.3}, "nearest_atom_to_that_site_now_A": 1.44, "F_to_that_A": 1.44, "over_the_lowest_form_eV": {"r²SCAN": 0.14}}, {"form": "E", "F": {"height_A": 0.96, "neighbours_A": {"Ir": [2.06, 2.1]}, "next_atom_beyond_those_A": 2.78, "Voronoi_volume_A3": 16.2, "from_the_nearest_Ir_site_A": 1.1, "Bader_charge_e": -0.64}, "emptiest_Ir_site_before_it_was_emptied": {"height_A": 1.37, "neighbours_A": {"Ir": [2.62, 2.62, 2.67, 2.69, 2.69, 2.69, 2.69, 2.69, 2.69, 2.72, 2.72]}, "next_atom_beyond_those_A": 3.75, "Voronoi_volume_A3": 14.3}, "nearest_atom_to_that_site_now_A": 2.58, "F_to_that_A": 2.74, "over_the_lowest_form_eV": {"r²SCAN": 0.37}}], "lowest_form_over_the_lowest_state_of_F_here_eV": {"r²SCAN": 1.16, "PBEsol": 1.36, "RPBE": 0.97}, "main_hops": [{"hop": 1, "between_forms": ["C", "D"], "atoms_that_move_A": [["Ir", 2.53], ["F", 1.06]], "F_at_the_top": {"height_A": 0.12, "neighbours_A": {"Ir": [2.03, 2.17]}, "next_atom_beyond_those_A": 2.52, "Voronoi_volume_A3": 15.2, "Bader_charge_e": -0.65}, "top_over_its_two_ends_eV": {"r²SCAN": [1.79, 1.7]}, "top_over_the_lowest_form_eV": {"r²SCAN": 1.84}}, {"hop": 2, "between_forms": ["B", "E"], "atoms_that_move_A": [["Ir", 2.55], ["F", 1.19]], "F_at_the_top": {"height_A": 1.5, "neighbours_A": {"Ir": [2.19, 2.23, 2.25]}, "next_atom_beyond_those_A": 2.94, "Voronoi_volume_A3": 16.6, "Bader_charge_e": -0.66}, "top_over_its_two_ends_eV": {"r²SCAN": [2.1, 1.73]}, "top_over_the_lowest_form_eV": {"r²SCAN": 2.1}}], "lowest_route_along_[1-10]": {"hops_in_a_repeat": 6, "repeat_A": {"[1-10]": 2.72, "[11-1]": 0.0}, "highest_hop": 1, "migration_barrier_eV": {"r²SCAN": 1.84, "PBEsol": 1.74, "RPBE": 1.77}}, "lowest_route_along_[11-1]": {"hops_in_a_repeat": 24, "repeat_A": {"[1-10]": 0.0, "[11-1]": 6.66}, "highest_hop": 2, "migration_barrier_eV": {"r²SCAN": 2.1, "PBEsol": 2.2, "RPBE": 2.04}}}, {"defect": "F as an interstitial", "searched": {"PET-MAD": {"starts": 69, "forms": 13, "paths": 77}, "r²SCAN": {"forms": 1, "paths": 3, "further_tops_looked_at": 6}}, "forms": [{"form": "A", "F": {"height_A": 0.51, "neighbours_A": {"Ir": [1.95, 2.1, 2.13, 2.52, 2.53]}, "next_atom_beyond_those_A": 3.11, "Voronoi_volume_A3": 12.6, "Bader_charge_e": -0.66}, "over_the_lowest_form_eV": {"r²SCAN": 0.0}}], "lowest_form_over_the_lowest_state_of_F_here_eV": {"r²SCAN": 1.18, "PBEsol": 1.12, "RPBE": 1.21}, "main_hops": [{"hop": 1, "between_forms": ["A", "A"], "atoms_that_move_A": [["F", 2.72]], "F_at_the_top": {"height_A": 0.6, "neighbours_A": {"Ir": [2.18, 2.19, 2.23, 2.44, 2.45, 2.47, 2.47]}, "next_atom_beyond_those_A": 2.74, "Voronoi_volume_A3": 11.3, "Bader_charge_e": -0.69}, "top_over_its_two_ends_eV": {"r²SCAN": [0.95, 0.95]}, "top_over_the_lowest_form_eV": {"r²SCAN": 0.95}}, {"hop": 2, "between_forms": ["A", "A"], "atoms_that_move_A": [["F", 3.48]], "F_at_the_top": {"height_A": 0.28, "neighbours_A": {"Ir": [1.95, 1.95, 1.99]}, "next_atom_beyond_those_A": 2.55, "Voronoi_volume_A3": 11.9, "Bader_charge_e": -0.67}, "top_over_its_two_ends_eV": {"r²SCAN": [2.64, 2.64]}, "top_over_the_lowest_form_eV": {"r²SCAN": 2.64}}], "lowest_route_along_[1-10]": {"hops_in_a_repeat": 1, "repeat_A": {"[1-10]": 2.72, "[11-1]": 0.0}, "highest_hop": 1, "migration_barrier_eV": {"r²SCAN": 0.95, "PBEsol": 0.73, "RPBE": 0.76}}, "lowest_route_along_[11-1]": {"hops_in_a_repeat": 2, "repeat_A": {"[1-10]": 0.0, "[11-1]": 6.66}, "highest_hop": 2, "migration_barrier_eV": {"r²SCAN": 2.64, "PBEsol": 2.73, "RPBE": 2.46}}}], "result": {"in the perfect crystal": {"carried_in_r²SCAN_by": "F in place of Ir, with one Ir vacancy", "activation_energy_eV": {"r²SCAN": 2.94, "PBEsol": 3.27, "RPBE": 2.81}}, "along [1-10]": {"carried_in_r²SCAN_by": "F as an interstitial", "activation_energy_eV": {"r²SCAN": 2.13, "PBEsol": 1.85, "RPBE": 1.97}}, "along [11-1]": {"carried_in_r²SCAN_by": "F in place of Ir, with one Ir vacancy", "activation_energy_eV": {"r²SCAN": 3.26, "PBEsol": 3.56, "RPBE": 3.0}}, "segregation_energy_eV_negative_if_bound": {"r²SCAN": -1.44, "PBEsol": -1.34, "RPBE": -1.31}, "easiest_top_over_the_lowest_state_in_the_perfect_crystal_eV": {"r²SCAN": 0.68, "PBEsol": 0.51, "RPBE": 0.66}, "easiest_direction_less_the_perfect_crystal_eV": {"r²SCAN": -0.81, "PBEsol": -1.42, "RPBE": -0.84}, "agreement": "The methods agree on the sign. In r²SCAN, PBEsol and RPBE the activation energy is lower along the boundary. They span 0.61 eV, or 43% of the largest.", "with_the_segregation_energy_counted": {"about": "That difference plus the segregation energy is the change in the activation energy of the flux of F, while it's dilute and in equilibrium with the perfect crystal. A strongly bound one soon fills its sites, and then gains less.", "easiest_direction_less_the_perfect_crystal_eV": {"r²SCAN": -2.25, "PBEsol": -2.76, "RPBE": -2.15}, "agreement": "The methods agree on the sign. In r²SCAN, PBEsol and RPBE that flux has a lower activation energy along the boundary. They span 0.61 eV, or 22% of the largest."}, "log10_rates": {"about": "The common logarithm of (kT/h) exp(−E/kT), per second, with that activation energy as E. The prefactor is assumed, and entropies and correlation are left out, so it may be off by a few powers of ten.", "at_100_C": {"easiest direction": {"r²SCAN": -15.9, "PBEsol": -12.1, "RPBE": -13.7, "spread": 3.8}, "perfect crystal": {"r²SCAN": -26.8, "PBEsol": -31.3, "RPBE": -25.1, "spread": 6.2}}, "at_400_C": {"easiest direction": {"r²SCAN": -2.8, "PBEsol": -0.7, "RPBE": -1.6, "spread": 2.1}, "perfect crystal": {"r²SCAN": -8.9, "PBEsol": -11.3, "RPBE": -7.9, "spread": 3.4}}}}, "structures": {"of": "F as an interstitial, at the boundary, relaxed in r²SCAN", "cell_A": [[5.4376, 6.6597, 0.0], [-5.4376, 6.6597, 0.0], [0.0, 0.0, 25.5687]], "boundary_at_z_A": 12.78, "symbols": "Ir Ir Ir Ir Ir Ir Ir Ir Ir Ir Ir Ir Ir Ir Ir Ir Ir Ir Ir Ir Ir Ir Ir Ir Ir Ir Ir Ir Ir Ir Ir Ir Ir Ir Ir Ir Ir Ir Ir Ir Ir Ir Ir Ir Ir Ir Ir Ir Ir Ir Ir Ir Ir Ir Ir Ir Ir Ir Ir Ir Ir Ir Ir Ir Ir Ir Ir Ir Ir Ir Ir Ir Ir Ir Ir Ir Ir Ir Ir Ir Ir Ir Ir Ir Ir Ir Ir Ir Ir Ir Ir Ir Ir Ir Ir Ir Ir Ir Ir Ir Ir Ir Ir Ir Ir Ir Ir Ir Ir Ir Ir Ir Ir Ir Ir Ir Ir Ir Ir Ir Ir Ir Ir Ir Ir Ir Ir Ir F", "lowest_form_A": [[-0.68, 8.27, 0.54], [-2.04, 12.76, 1.37], [-2.04, 9.43, 24.2], [-0.68, 11.6, 25.03], [2.04, 1.61, 0.54], [0.68, 6.1, 1.37], [0.68, 2.77, 24.2], [2.04, 4.94, 25.03], [2.04, 8.27, 0.54], [0.68, 12.76, 1.37], [0.68, 9.43, 24.2], [2.04, 11.6, 25.03], [4.76, 8.27, 0.54], [3.4, 12.76, 1.37], [3.4, 9.43, 24.2], [4.76, 11.6, 25.03], [-0.68, 10.52, 2.0], [-2.04, 8.32, 2.83], [-0.68, 12.75, 3.68], [-2.04, 10.54, 4.38], [-0.68, 8.32, 5.19], [-2.04, 12.77, 6.01], [-0.68, 10.54, 6.72], [-2.04, 8.32, 7.54], [-0.68, 12.77, 8.35], [-2.04, 10.56, 9.04], [-0.67, 8.32, 9.87], [-2.04, 12.8, 10.69], [-0.64, 10.58, 11.3], [-2.04, 8.16, 12.1], [-2.04, 12.02, 13.22], [-0.7, 7.26, 14.18], [-2.04, 9.38, 15.17], [-0.69, 11.7, 15.63], [-2.04, 7.21, 16.55], [-0.65, 9.46, 17.28], [-2.04, 11.68, 18.02], [-0.68, 7.22, 18.86], [-2.04, 9.46, 19.57], [-0.68, 11.67, 20.37], [-2.04, 7.22, 21.2], [-0.68, 9.43, 21.89], [-2.04, 11.66, 22.74], [-0.68, 7.19, 23.57], [2.04, 3.86, 2.0], [0.68, 1.66, 2.83], [2.04, 6.09, 3.68], [0.68, 3.88, 4.37], [2.04, 1.66, 5.19], [0.68, 6.11, 6.0], [2.03, 3.88, 6.72], [0.67, 1.66, 7.53], [2.03, 6.11, 8.35], [0.67, 3.89, 9.04], [2.02, 1.66, 9.87], [0.67, 6.12, 10.75], [2.0, 3.92, 11.3], [0.7, 1.72, 12.22], [0.7, 5.09, 13.32], [2.05, 0.61, 14.18], [0.68, 2.84, 14.82], [2.04, 5.04, 15.63], [0.67, 0.59, 16.51], [2.0, 2.8, 17.28], [0.68, 5.01, 18.02], [2.04, 0.56, 18.86], [0.66, 2.79, 19.58], [2.04, 5.01, 20.37], [0.68, 0.56, 21.19], [2.04, 2.77, 21.89], [0.68, 5.0, 22.74], [2.04, 0.53, 23.57], [2.04, 10.52, 1.99], [0.68, 8.32, 2.83], [2.04, 12.75, 3.68], [0.68, 10.54, 4.37], [2.04, 8.32, 5.19], [0.68, 12.77, 6.0], [2.04, 10.53, 6.72], [0.68, 8.32, 7.53], [2.04, 12.76, 8.34], [0.68, 10.55, 9.04], [2.03, 8.33, 9.91], [0.68, 12.78, 10.74], [2.04, 10.55, 11.41], [0.65, 8.38, 12.22], [0.66, 11.75, 13.32], [2.0, 7.29, 14.2], [0.67, 9.5, 14.82], [2.03, 11.67, 15.64], [0.68, 7.25, 16.51], [2.04, 9.47, 17.21], [0.68, 11.67, 18.02], [2.04, 7.22, 18.84], [0.69, 9.46, 19.58], [2.04, 11.66, 20.36], [0.68, 7.22, 21.19], [2.04, 9.43, 21.9], [0.68, 11.66, 22.74], [2.04, 7.19, 23.57], [4.76, 10.52, 1.99], [3.4, 8.32, 2.83], [4.76, 12.75, 3.68], [3.4, 10.54, 4.37], [4.75, 8.32, 5.19], [3.4, 12.77, 6.01], [4.75, 10.53, 6.72], [3.4, 8.31, 7.54], [4.76, 12.76, 8.34], [3.4, 10.54, 9.06], [4.75, 8.33, 9.91], [3.4, 12.74, 10.7], [4.75, 10.55, 11.41], [3.4, 8.37, 12.23], [3.4, 11.74, 13.32], [4.79, 7.29, 14.19], [3.4, 9.5, 14.81], [4.76, 11.67, 15.64], [3.4, 7.25, 16.5], [4.75, 9.47, 17.21], [3.4, 11.66, 18.02], [4.76, 7.22, 18.84], [3.4, 9.44, 19.57], [4.76, 11.66, 20.36], [3.4, 7.21, 21.2], [4.75, 9.43, 21.9], [3.4, 11.66, 22.74], [4.76, 7.19, 23.57], [-2.04, 9.93, 13.3]], "top_of_the_easiest_route_A": [[-0.68, 8.27, 0.54], [-2.04, 12.76, 1.37], [-2.04, 9.43, 24.2], [-0.68, 11.6, 25.03], [2.04, 1.61, 0.54], [0.68, 6.1, 1.37], [0.68, 2.77, 24.2], [2.04, 4.94, 25.03], [2.04, 8.27, 0.54], [0.68, 12.76, 1.37], [0.68, 9.43, 24.2], [2.04, 11.6, 25.03], [4.76, 8.27, 0.54], [3.4, 12.76, 1.37], [3.4, 9.43, 24.2], [4.76, 11.6, 25.03], [-0.68, 10.52, 2.0], [-2.04, 8.32, 2.83], [-0.68, 12.74, 3.68], [-2.04, 10.53, 4.38], [-0.68, 8.31, 5.2], [-2.04, 12.76, 6.01], [-0.68, 10.52, 6.73], [-2.04, 8.3, 7.54], [-0.68, 12.76, 8.36], [-2.04, 10.53, 9.05], [-0.68, 8.29, 9.87], [-2.04, 12.77, 10.74], [-0.68, 10.56, 11.28], [-2.05, 8.22, 12.16], [-2.09, 11.86, 13.31], [-0.68, 7.21, 14.18], [-2.11, 9.49, 15.0], [-0.68, 11.73, 15.65], [-2.04, 7.26, 16.51], [-0.68, 9.49, 17.25], [-2.04, 11.69, 18.02], [-0.68, 7.23, 18.84], [-2.05, 9.47, 19.56], [-0.68, 11.68, 20.37], [-2.04, 7.22, 21.19], [-0.68, 9.44, 21.88], [-2.04, 11.66, 22.74], [-0.68, 7.19, 23.57], [2.04, 3.86, 2.0], [0.68, 1.66, 2.83], [2.04, 6.08, 3.68], [0.68, 3.87, 4.38], [2.04, 1.65, 5.2], [0.68, 6.09, 6.01], [2.04, 3.86, 6.73], [0.68, 1.64, 7.54], [2.04, 6.08, 8.35], [0.68, 3.86, 9.07], [2.02, 1.64, 9.9], [0.69, 6.06, 10.72], [2.07, 3.85, 11.42], [0.68, 1.7, 12.23], [0.68, 5.07, 13.32], [2.05, 0.61, 14.17], [0.67, 2.84, 14.81], [2.02, 5.05, 15.65], [0.67, 0.6, 16.51], [2.02, 2.82, 17.22], [0.68, 5.02, 18.02], [2.04, 0.58, 18.84], [0.67, 2.8, 19.57], [2.04, 5.02, 20.37], [0.68, 0.57, 21.19], [2.04, 2.78, 21.89], [0.68, 5.0, 22.74], [2.04, 0.53, 23.57], [2.04, 10.52, 2.0], [0.68, 8.32, 2.83], [2.04, 12.74, 3.68], [0.68, 10.53, 4.38], [2.04, 8.31, 5.2], [0.68, 12.76, 6.01], [2.04, 10.52, 6.73], [0.68, 8.3, 7.54], [2.04, 12.74, 8.35], [0.68, 10.53, 9.05], [2.05, 8.3, 9.9], [0.68, 12.77, 10.74], [2.0, 10.51, 11.42], [0.69, 8.22, 12.16], [0.72, 11.86, 13.31], [2.02, 7.27, 14.18], [0.74, 9.49, 15.0], [2.04, 11.71, 15.65], [0.68, 7.26, 16.51], [2.05, 9.48, 17.22], [0.68, 11.69, 18.02], [2.04, 7.24, 18.84], [0.68, 9.47, 19.56], [2.04, 11.68, 20.37], [0.68, 7.23, 21.19], [2.04, 9.44, 21.89], [0.68, 11.66, 22.74], [2.04, 7.19, 23.57], [4.76, 10.52, 2.0], [3.4, 8.32, 2.83], [4.76, 12.74, 3.69], [3.4, 10.53, 4.38], [4.76, 8.31, 5.19], [3.4, 12.75, 6.01], [4.76, 10.52, 6.73], [3.4, 8.3, 7.54], [4.76, 12.74, 8.35], [3.4, 10.52, 9.07], [4.75, 8.31, 9.92], [3.39, 12.72, 10.72], [4.76, 10.52, 11.41], [3.39, 8.36, 12.23], [3.39, 11.73, 13.32], [4.76, 7.28, 14.19], [3.4, 9.5, 14.81], [4.75, 11.67, 15.65], [3.4, 7.26, 16.51], [4.76, 9.47, 17.22], [3.4, 11.68, 18.02], [4.76, 7.24, 18.84], [3.41, 9.46, 19.57], [4.76, 11.67, 20.37], [3.4, 7.23, 21.19], [4.76, 9.44, 21.9], [3.4, 11.66, 22.74], [4.76, 7.19, 23.57], [-0.69, 9.83, 13.38]]}, "run_times": ["search for forms and paths on the learned potential PET-MAD, 23 runs (107 to 129 atoms): 1 to 555 s each on 8 vCPUs (AMD EPYC, Intel Xeon).", "search for forms and paths on the learned potential PET-MAD, 2 runs (127 to 129 atoms): 1,276 to 4,279 s each on 16 vCPUs (Intel Xeon).", "force constants on the learned potential PET-MAD, from which DFT's optimiser starts, 13 runs (127 to 129 atoms): 37 to 132 s each on 8 vCPUs (AMD EPYC, Intel Xeon).", "r²SCAN relaxations of forms, paths and saddles in the DFT code, 19 runs (127 to 129 atoms): 12 to 193 s each on one H100.", "r²SCAN single point, with a search for lower electronic states, in the DFT code, 15 runs (107 to 129 atoms): 45 to 77 s each on one H100.", "PBEsol stresses of the perfect crystal, for its lattice, in the DFT code (1 atoms): 5 s on 16 vCPUs (AMD EPYC).", "PBEsol single point, with a search for lower electronic states, in the DFT code, 13 runs (107 to 129 atoms): 24 to 40 s each on one H100.", "RPBE stresses of the perfect crystal, for its lattice, in the DFT code (1 atoms): 5 s on 16 vCPUs (AMD EPYC).", "RPBE single point, with a search for lower electronic states, in the DFT code, 13 runs (107 to 129 atoms): 27 to 33 s each on one H100.", "r²SCAN single point, with a search for lower electronic states, in the DFT code, 2 runs (108 to 128 atoms): 49 to 52 s each on one H200.", "r²SCAN relaxations of forms, paths and saddles in the DFT code, 9 runs (107 to 109 atoms): 158 to 3,020 s each on 8 vCPUs (AMD EPYC 9755, Intel Xeon).", "r²SCAN single point, with a search for lower electronic states, in the DFT code (108 atoms): 1,274 s on 16 vCPUs (Intel Xeon).", "PBEsol single point, with a search for lower electronic states, in the DFT code (108 atoms): 143 s on 16 vCPUs (Intel Xeon).", "RPBE single point, with a search for lower electronic states, in the DFT code (108 atoms): 128 s on 16 vCPUs (AMD EPYC).", "PBEsol single point, with a search for lower electronic states, in the DFT code (108 atoms): 22 s on one H200.", "RPBE single point, with a search for lower electronic states, in the DFT code (108 atoms): 22 s on one H200."]}